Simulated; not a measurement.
{"property": "nucleation of a metal on a surface: a small cluster, flat against heaped", "metal": "Bi", "atoms": 2, "substrate": "Pt(111)", "series": ["Bi clusters on Pt(111), by the number of atoms", "Clusters of 2 atoms on Pt(111), by the metal", "Clusters of 2 Bi atoms, by the substrate"], "slab": "The slab was cut from the bulk crystal, and its lowest 32 atoms are held. Its cell has 64 atoms.", "method": "Plane-wave PAW DFT, with a dipole correction, a 3×3 k-mesh and 0.15 eV of Gaussian smearing, from which the energies are extrapolated to none. r²SCAN+rVV10 (cutoff 570 eV) chose the structures. RPBE (420 eV) and PBEsol (420 eV) relaxed those again wherever they give a value, with no wider search. Each of these has its own lattice constant. In the DFT code each final energy had a search for lower electronic states with collinear spins, which doesn't try every magnetic order. There is no spin–orbit, zero-point or thermal term, and no vibrations were calculated. The free atom is in each method's lowest state, which needn't be the real atom's.", "search": "The learned potentials PET-MAD-S v1.6.0 and PET-OMat-S v1.0.0 (with D3) relaxed 200 random, grown and altered starts, and any that split or came within 4.3 Å of its periodic image was dropped. r²SCAN+rVV10 at 450 eV on a 2×2 k-mesh shifted off Γ began to relax 5 of their low structures, and went on with 3, of which 2 had the full settings. A potential also chose some of the relaxations' steps, but every structure here ends on DFT's own forces (at most 0.06 eV/Å, or 0.08 in the other relaxed methods).", "definitions": "A cluster is heaped if an atom sits on top of others, or stands over 1.2 Å above one and clearly further from the slab, so an upright one counts. Any other is called flat, and can be tilted, puckered or even three-dimensional. Either may be a saddle. One under which a bond of the slab has parted counts apart, as reacted. Reactions, alloying and defects weren't searched for. But for their difference, the energies are of the lower of flat and heaped, and a positive binding is a gain.", "known_errors": "This method missed our own marks against measurements. In r²SCAN+rVV10, dimers' binding on metals had a median error of 47% (0.09 eV; always guessing the measured median gives 34%), too strong in 6 of 14, with the right sign in 10 of 11 changes over 0.1 eV. Lone atoms' binding, nearly all on metals, had a median error of 26% (0.53 eV; always guessing the measured median gives 15%), too strong in 21 of 26, with the right sign in 48 of 62 changes over 0.1 eV. Whether the flat cluster of six is the lower gave the observed wetting in 50 of 59 pairs, and wrongly said 'wets' in 9 and 'does not wet' in 0, while guessing that metals alone are wetted gets 50. No nitride, silica or passivated face was among these. A search of twice the effort from another seed, on 25 random pairs of this sort, ended over 0.1 eV lower for 8 of 129 structures and as much higher for 1 (by at most 1.2 eV, or 11% of that one's binding against free atoms). It found 6 forms that the first hadn't, and missed 3. With a denser mesh (and a metal one layer thicker) or a wider sheet, the binding per atom of 12 clusters of four against free atoms moved by at most 0.09 eV (2%). Heaped less flat moved by at most 0.11 eV (10% of its mean size), but for one case whose new search missed the lowest heap, by 2.0 eV.", "doubts": ["Some of these results are doubtful; see the notes after them."], "energies_eV": {"binding per atom, against lone adatoms": {"r²SCAN+rVV10": -0.22, "RPBE": -0.2, "PBEsol": -0.2}, "binding of the last atom, against a lone adatom": {"r²SCAN+rVV10": -0.44, "RPBE": -0.41, "PBEsol": -0.4}, "binding per atom, against free atoms": {"r²SCAN+rVV10": 4.39, "RPBE": 3.64, "PBEsol": 4.59}}, "agreement_on_the_sign": {"binding per atom, against lone adatoms": "all 3 methods agree"}, "forms_not_found": {"heaped": "The potentials' search gave no heaped structure, so DFT tried none."}, "structures_in_r²SCAN+rVV10": {"surface_cell_ang": [[11.1, 0.0], [5.55, 9.62]], "flat": {"shape": "a line", "raised_atoms": 0, "distances_between_neighbours_ang": [3.83], "each_atom's_nearest_in_the_slab_ang": ["Pt 2.62, Pt 2.62, Pt 2.76", "Pt 2.63, Pt 2.63, Pt 2.72"], "heights_over_the_clean_slab's_highest_atom_but_H_ang": [2.14, 2.15], "largest_move_of_a_slab_atom_but_H_ang": 0.2, "bader_charge_e": 1.45, "atoms'_Hirshfeld_moments_muB": [0.0, 0.0], "moment_of_the_cell_muB": 0.0, "work_function_eV": 4.55, "binding_within_the_cluster_lifted_off_and_frozen_eV": 0.64, "binding_of_that_frozen_cluster_to_the_slab_eV": 8.15, "distance_to_its_periodic_image_ang": 8.0, "atoms_from_its_middle_ang": ["Bi -1.66 -0.96 -0.01", "Bi 1.66 0.96 0.01"], "nearest_slab_atoms_ang": ["Pt -2.81 0.11 -2.11", "Pt -1.31 -2.49 -2.11", "Pt 1.43 2.53 -2.09", "Pt 2.91 -0.03 -2.09", "Pt 0.03 0.02 -1.96"]}}, "lone_adatom": {"binding_against_the_free_atom_eV": {"r²SCAN+rVV10": 4.62, "RPBE": 3.85, "PBEsol": 4.79}, "in_r²SCAN+rVV10": {"each_atom's_nearest_in_the_slab_ang": ["Pt 2.65, Pt 2.65, Pt 2.65"], "heights_over_the_clean_slab's_highest_atom_but_H_ang": [2.13], "largest_move_of_a_slab_atom_but_H_ang": 0.13, "bader_charge_e": 0.79, "atoms'_Hirshfeld_moments_muB": [0.0], "moment_of_the_cell_muB": 0.0, "work_function_eV": 5.06}}, "free_atom's_unpaired_electrons": {"r²SCAN+rVV10": 3.0, "RPBE": 3.0, "PBEsol": 3.0}, "clean_slab_in_r²SCAN+rVV10": {"work_function_eV": 5.83}, "notes_on_the_results": {"doubts": ["The program questioned the state or energy of the lone adatom in r²SCAN+rVV10 (unconfirmed_nonmagnetic_state), the flat cluster in r²SCAN+rVV10 (unconfirmed_nonmagnetic_state) and the clean slab in r²SCAN+rVV10 (unconfirmed_nonmagnetic_state)."]}, "run_times": ["search for a cluster's structures on the learned potential PET-MAD-S v1.6.0, 2 runs (65 to 66 atoms): 70 to 294 s each on 8 vCPUs (Intel Xeon).", "search for a cluster's structures on the learned potential PET-OMat-S v1.0.0, 2 runs (65 to 66 atoms): 68 to 125 s each on 8 vCPUs (Intel Xeon).", "r²SCAN+rVV10 points of a first look at a cluster (first steps chosen on PET-MAD-S v1.6.0, corrected to them), in the DFT code, 2 runs (66 atoms): 18 to 25 s each on one H100.", "r²SCAN+rVV10 points of a first look at a cluster (first steps chosen on PET-OMat-S v1.0.0, corrected to them), in the DFT code, 3 runs (66 atoms): 15 to 17 s each on one H100.", "r²SCAN+rVV10 points that relax a cluster (first steps chosen on PET-OMat-S v1.0.0, corrected to them), in the DFT code, 2 runs (66 atoms): 15 to 20 s each on one H100.", "r²SCAN+rVV10 points that relax a cluster, with the search for lower states (first steps chosen on PET-OMat-S v1.0.0, corrected to them), in the DFT code (66 atoms): 91 s on one H100.", "r²SCAN+rVV10 points that relax a cluster, with the search for lower states (first steps chosen on PET-MAD-S v1.6.0, corrected to them), in the DFT code (66 atoms): 99 s on one H100.", "RPBE points that relax a cluster, with the search for lower states (first steps chosen on PET-OMat-S v1.0.0, corrected to them), in the DFT code (66 atoms): 27 s on one H100.", "PBEsol points that relax a cluster, with the search for lower states (first steps chosen on PET-OMat-S v1.0.0, corrected to them), in the DFT code (66 atoms): 30 s on one H100.", "r²SCAN+rVV10 single points of a cluster lifted off its slab, with the search for lower states, in the DFT code (2 atoms): 10 s on one H100.", "r²SCAN+rVV10 relaxation of a bulk metal in the DFT code (1 atoms): 10 s on 8 vCPUs (AMD EPYC).", "r²SCAN+rVV10 relaxation of a clean slab (64 atoms): 1,305 s on 16 vCPUs (AMD EPYC).", "test of whether clusters break a slab's bonds, on the learned potential PET-MAD-S v1.6.0 (68 atoms): 109 s on 4 vCPUs (AMD EPYC).", "test of whether clusters break a slab's bonds, on the learned potential PET-OMat-S v1.0.0 (68 atoms): 57 s on 4 vCPUs (AMD EPYC).", "r²SCAN+rVV10 points of a first look at a cluster (first steps chosen on PET-MAD-S v1.6.0, corrected to them), in the DFT code, 2 runs (65 atoms): 71 to 75 s each on 8 vCPUs (AMD EPYC).", "r²SCAN+rVV10 points of a first look at a cluster (first steps chosen on PET-OMat-S v1.0.0, corrected to them), in the DFT code (65 atoms): 72 s on 8 vCPUs (AMD EPYC).", "r²SCAN+rVV10 points that relax a cluster (first steps chosen on PET-OMat-S v1.0.0, corrected to them), in the DFT code (65 atoms): 45 s on 8 vCPUs (AMD EPYC).", "r²SCAN+rVV10 points that relax a cluster, with the search for lower states (first steps chosen on PET-OMat-S v1.0.0, corrected to them), in the DFT code (65 atoms): 1,153 s on 16 vCPUs (AMD EPYC).", "r²SCAN+rVV10 points that relax a cluster, with the search for lower states (first steps chosen on PET-MAD-S v1.6.0, corrected to them), in the DFT code (65 atoms): 1,225 s on 16 vCPUs (AMD EPYC).", "RPBE relaxation of a bulk metal in the DFT code (1 atoms): 8 s on 8 vCPUs (AMD EPYC).", "RPBE relaxation of a clean slab, 2 runs (64 atoms): 14 to 230 s each on 16 vCPUs (AMD EPYC).", "RPBE points that relax a cluster, with the search for lower states (first steps chosen on PET-OMat-S v1.0.0, corrected to them), in the DFT code (65 atoms): 213 s on 16 vCPUs (AMD EPYC).", "PBEsol relaxation of a bulk metal in the DFT code (1 atoms): 7 s on 8 vCPUs (AMD EPYC).", "PBEsol relaxation of a clean slab, 2 runs (64 atoms): 18 to 236 s each on 16 vCPUs (AMD EPYC).", "PBEsol points that relax a cluster, with the search for lower states (first steps chosen on PET-OMat-S v1.0.0, corrected to them), in the DFT code (65 atoms): 198 s on 16 vCPUs (AMD EPYC).", "r²SCAN+rVV10 single point of a clean slab, with the search for lower states, in the DFT code (64 atoms): 1,321 s on 16 vCPUs (AMD EPYC).", "r²SCAN+rVV10 states of a free atom in the DFT code (1 atoms): 66 s on 8 vCPUs (AMD EPYC).", "RPBE single point of a clean slab, with the search for lower states, in the DFT code (64 atoms): 271 s on 16 vCPUs (AMD EPYC).", "RPBE states of a free atom in the DFT code (1 atoms): 14 s on 8 vCPUs (AMD EPYC).", "PBEsol single point of a clean slab, with the search for lower states, in the DFT code (64 atoms): 246 s on 16 vCPUs (AMD EPYC).", "PBEsol states of a free atom in the DFT code (1 atoms): 13 s on 8 vCPUs (AMD EPYC)."]}